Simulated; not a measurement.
{"property": "ideal tensile strength", "host": "Pd2Al3", "host_structure": "D5₁₃", "load": "tension along [1 0 -1 0]", "series": ["Ideal strengths of D5₁₃ Pd2Al3", "The ideal strength of D5₁₃ crystals in tension along [1 0 -1 0]"], "definition": "The crystal is stretched along [1 0 -1 0], which is z, with its atoms and the other five stresses relaxed. The x axis is along [-1 2 -1 0]. The ideal strength is the first peak of the true stress against the engineering strain, along a path that keeps the cell's periodicity and the symmetry that the load leaves. It is an upper bound for a crystal with no defects, and real ones usually fail far below it.", "method": "r²SCAN, PBEsol and RPBE each relaxed the crystal and followed its own path, in VASP 6.6.1 (a patched build), in a cell of 5 atoms with 1,152 k-points and Methfessel–Paxton smearing of 0.2 eV. All values are from plane waves to 600 eV and the PAW datasets Pd_sv_GW and Al. Stresses were corrected for the basis's Pulay stress. An optimiser of ours relaxed whatever the load's symmetry leaves free, until what was left should change the stress by about 1% or 0.02 GPa, though a point, even the peak, can be some 6% high where the crystal is about to give way. The highest point was then nudged, within that symmetry, and relaxed again more tightly. A fall of under 2% or 0.12 GPa isn't counted as a peak. The peak is the highest calculated point, so its strain can be off by half a step, and its stress can be about 2% low. The runs had no spin, and at the highest stress a start from parallel moments found no lower state. r²SCAN's path was tested near its highest stress, and further back if it was unstable there. The test took the phonons by finite displacements (Phonopy), at the 4 wavevectors of a supercell of 20 atoms with 128 k-points, and long waves in every direction from the elastic constants under that stress. It misses instabilities at other wavevectors, and any that has healed by that strain. Wavevectors are in the conventional cell's reciprocal vectors. There is no spin–orbit coupling, zero-point motion or temperature.", "known_errors": "On the cases calculated so far, the main method missed its check against published measurements, most of them taken from abstracts or at second hand: the limit in tension should be at least the strength of the best whiskers, nanowires and sheets, and was 2.4 times that at the median of 31 axes. But it was over 10% below in 5, mostly fcc metals along [1 1 0], whose measurements are themselves doubtful. Over all, the order was right in 84% of the pairs whose measurements differ by over 30%. In a sample of cases, a finer k-mesh with less smearing moved most peaks by under 1%, but several metals' by up to 7%. Where a curve pauses, the mesh can also decide whether that pause counts as the first peak, and so change the value severalfold. Single points in a second code, our DFT code, on the same structures gave most peak stresses within 2%, and all over 1 GPa within 6%. A metal's first slope is less certain than its peak. ", "peak_stress_GPa": {"r2SCAN": 15.6, "PBEsol": 14.5, "RPBE": 12.4}, "agreement": "The methods span 3.2 GPa, or 23% of their mean size.", "strain_at_the_peak_percent": {"r2SCAN": 20.0, "PBEsol": 17.5, "RPBE": 20.0}, "how_the_path_ends": {"r2SCAN, PBEsol and RPBE": "The stress passes through a smooth peak."}, "earlier_instability": "In r²SCAN no tested phonon or long wave is clearly unstable at a strain of 15.0%, where the stress is 96% of its highest.", "peak_stress_over_modulus_under_this_load_r2SCAN": 0.082, "unstrained_crystal": {"space_group": "P-3m1 (164)", "conventional_cell_to_which_the_indices_refer": {"r2SCAN": {"a_ang": 4.214, "c_ang": 5.16, "gamma": 120.0}, "PBEsol": {"a_ang": 4.207, "c_ang": 5.151, "gamma": 120.0}, "RPBE": {"a_ang": 4.275, "c_ang": 5.236, "gamma": 120.0}}, "modulus_under_this_load_from_the_elastic_constants_r2SCAN_GPa": 190, "the_same_from_a_parabola_through_the_path's_first_three_points_r2SCAN_GPa": 191, "structure_r2SCAN": {"cell_ang": [[-2.107, 0.0, 3.65], [4.214, 0.0, 0.0], [0.0, 5.16, 0.0]], "atoms_ang": ["Pd 2.107 0.811 1.217", "Pd 0.000 4.349 2.433", "Al 0.000 0.000 0.000", "Al 2.107 3.332 1.217", "Al 0.000 1.828 2.433"]}}, "path_r2SCAN": {"columns": ["strain_percent", "stress_GPa", "energy_meV_per_atom", "volume_change_percent", "strain_along_x_percent", "strain_along_y_percent", "the_Pd–Al_bond_that_stretches_most_ang"], "rows": ["0.0 | -0.01 | 0.0 | 0.0 | 0.0 | 0.0 | 2.565", "1.0 | 1.82 | 0.9 | 0.5 | -0.3 | -0.2 | 2.586", "2.5 | 4.28 | 5.5 | 1.2 | -0.9 | -0.4 | 2.62", "5.0 | 7.67 | 20.2 | 2.2 | -1.9 | -0.8 | 2.678", "7.5 | 10.5 | 42.2 | 3.3 | -2.9 | -1.0 | 2.742", "10.0 | 12.5 | 69.6 | 4.3 | -4.0 | -1.2 | 2.807", "12.5 | 14.0 | 100.6 | 5.2 | -5.1 | -1.4 | 2.876", "15.0 | 15.0 | 134.1 | 6.2 | -6.2 | -1.6 | 2.946", "17.5 | 15.4 | 168.7 | 7.0 | -7.4 | -1.6 | 3.015", "20.0 | 15.6 | 203.5 | 7.7 | -8.9 | -1.6 | 3.075", "22.5 | 15.5 | 237.8 | 8.3 | -10.2 | -1.5 | 3.136", "25.0 | 15.2 | 271.2 | 9.1 | -11.4 | -1.5 | 3.194"]}, "tests_of_stability_r2SCAN": {"columns": ["strain_percent", "lowest_phonon", "stiffness_of_the_softest_long_wave_GPa"], "rows": ["15.0 | 1.44 THz at q = (0, 0.5, 0.5) | 12.0"]}, "path_PBEsol_strain_percent_and_stress_GPa": "0.0 0.0; 1.0 1.76; 2.5 4.11; 5.0 7.36; 7.5 10.1; 10.0 12.0; 12.5 13.4; 15.0 14.2; 17.5 14.5; 20.0 14.4; 22.5 14.3; 25.0 13.9", "path_RPBE_strain_percent_and_stress_GPa": "0.0 -0.05; 1.0 1.53; 2.5 3.56; 5.0 6.39; 7.5 8.68; 10.0 10.3; 12.5 11.5; 15.0 12.2; 17.5 12.4; 20.0 12.4; 22.5 12.3; 25.0 11.9", "at_the_highest_stress_r2SCAN": {"space_group": "C2/m (12)", "stresses_xx_yy_zz_yz_xz_xy_GPa_tension_positive": [0.0, -0.01, 15.6, -0.01, 0.0, 0.0], "bonds_in_the_cell_with_their_lengths_unstrained_and_here_ang": ["2 Pd–Al: 2.56 to 3.08", "2 Al–Al: 3.04 to 3.51", "2 Pd–Al: 2.64 to 2.96", "1 Pd–Pd: 2.92 to 3.22", "1 Al–Al: 2.86 to 3.07", "2 Al–Al: 2.86 to 2.94", "4 Pd–Al: 2.64 to 2.70", "2 more sets", "2 Pd–Al: 2.64 to 2.59", "4 Pd–Al: 2.56 to 2.51", "4 Al–Al: 3.04 to 2.97"], "structure": {"cell_ang": [[-1.92, 0.0, 4.379], [3.841, 0.0, 0.0], [0.0, 5.079, -0.043]], "atoms_ang": ["Pd 1.920 0.784 1.406", "Pd 0.000 4.296 2.931", "Al 0.000 0.000 0.000", "Al 1.920 3.270 1.330", "Al 0.000 1.809 3.006"]}}, "run_times": ["r²SCAN relaxation of the crystal, in VASP (5 atoms): 465 s on 32 vCPUs (Intel Xeon).", "r²SCAN relaxations along the path, in VASP, 2 runs (5 atoms): 255 to 1,239 s each on 32 vCPUs (AMD EPYC, Intel Xeon).", "r²SCAN single point at the peak, and a trial of moments, in VASP (5 atoms): 296 s on 32 vCPUs (AMD EPYC).", "r²SCAN phonons and stiffness of the unstrained crystal, in VASP (30 atoms): 3,166 s on 32 vCPUs (AMD EPYC).", "r²SCAN phonons and stiffness of the strained crystal, in VASP (20 atoms): 5,277 s on 32 vCPUs (AMD EPYC).", "PBEsol relaxation of the crystal, in VASP (5 atoms): 77 s on 32 vCPUs (Intel Xeon).", "PBEsol relaxations along the path, in VASP (5 atoms): 1,022 s on 32 vCPUs (AMD EPYC).", "RPBE relaxation of the crystal, in VASP (5 atoms): 69 s on 32 vCPUs (AMD EPYC).", "RPBE relaxations along the path, in VASP (5 atoms): 1,182 s on 32 vCPUs (AMD EPYC)."]}